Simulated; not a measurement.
{"property": "segregation of a dopant, solute or vacancy to a planar fault", "host": "CdTe", "host_structure": "zinc-blende", "fault": "intrinsic stacking fault on (1 1 1)", "guest": "interstitial H, at a charge of +1", "series": ["Interstitials at the intrinsic stacking fault on (1 1 1) in zinc-blende CdTe"], "definition": "A segregation energy is that of the cell with the guest at a site, less that with it at the reference, 9.3 Å from the fault's middle. A negative one means that the fault binds the guest. The cell has a uniform background of opposite charge, and no free carriers. The record is for this charge alone, which needn't be the stable one. The fault is polar: in r²SCAN an electron's potential energy steps by +0.015 eV across it, as the height rises towards the cation face. So a positive guest lies 0.015 eV higher anywhere below the fault, until free carriers screen the step. Its energies are shifted to count from the crystal on the other side, with the repeated cell's own field taken out. Every method takes r²SCAN's step, so they agree more than they otherwise would.", "method": "r²SCAN, with plane waves and PAW, in a fixed periodic cell of 120 sites, in which the faults lie 19 Å apart and the guest 16.1 Å from its images. The learned potential PET-MAD, which knows no charge, relaxed 20 starts, in the empty spheres and bonds near the fault and far from it. r²SCAN relaxed every atom from 16 starts, among them the potential's lowest forms, shaken and without symmetry. The plane waves faded out smoothly about a cutoff of 510 eV, with Gaussian smearing of 0.01 eV, and energies are taken to zero width. The k-mesh was 2×2×1, shifted off Γ. The DFT code's search for lower electronic states ran on each final structure, and included magnetic ones. HSE06 and PBEsol repeated the main sites as single points on r²SCAN's structures, at 480 and 480 eV. The structures were scaled by 0.990 for PBEsol, which brings the pure host to that functional's own volume. There is no spin–orbit coupling, and no vibration or temperature. Neighbours are listed out to 3.46 Å, or to 1.22 times the nearest one's distance if that is more.", "known_errors": "No segregation energy has been checked against a measurement. Wider or longer cells moved ten guests' energies by 0.003 eV (3%) on average, and at most by 0.019. A search with about three times the starts, and harder shakes, changed one of 32 cases drawn at random by over 0.01 eV: an interstitial H, by 0.08. None of those guests had a lone pair.", "segregation_energy_on_the_lowest_site_found_in_the_fault's_own_layers_eV": {"r2SCAN": -0.023, "HSE06": -0.026, "PBEsol": -0.023}, "agreement": "The methods agree on the sign. They span 0.003, or 12% of their mean size.", "sites": [{"height_ang": -0.08, "segregation_energy_eV": {"r2SCAN": 0.012}, "r2SCAN": {"neighbours_ang": "1 Te at 1.672, 1 Cd at 2.341", "bader_charge_e": -0.23, "gap_on_a_mesh_that_misses_the_band_edges_eV": 2.11}}, {"height_ang": -1.73, "segregation_energy_eV": {"r2SCAN": 0.006}, "r2SCAN": {"neighbours_ang": "1 Te at 1.674, 1 Cd at 2.327", "bader_charge_e": -0.23, "gap_on_a_mesh_that_misses_the_band_edges_eV": 2.08}}, {"height_ang": 2.05, "segregation_energy_eV": {"r2SCAN": -0.023, "HSE06": -0.026, "PBEsol": -0.023}, "r2SCAN": {"neighbours_ang": "1 Te at 1.672, 1 Cd at 2.398", "bader_charge_e": -0.23, "gap_on_a_mesh_that_misses_the_band_edges_eV": 2.14}}, {"height_ang": 3.71, "segregation_energy_eV": {"r2SCAN": 0.011}, "r2SCAN": {"neighbours_ang": "1 Te at 1.672, 1 Cd at 2.335", "bader_charge_e": -0.23, "gap_on_a_mesh_that_misses_the_band_edges_eV": 2.1}}, {"height_ang": -3.87, "segregation_energy_eV": {"r2SCAN": 0.009}, "r2SCAN": {"neighbours_ang": "1 Te at 1.674, 1 Cd at 2.337", "bader_charge_e": -0.24, "gap_on_a_mesh_that_misses_the_band_edges_eV": 2.07}}, {"height_ang": -5.53, "segregation_energy_eV": {"r2SCAN": 0.021}, "r2SCAN": {"neighbours_ang": "1 Te at 1.674, 1 Cd at 2.324", "bader_charge_e": -0.24, "gap_on_a_mesh_that_misses_the_band_edges_eV": 2.05}}, {"height_ang": 5.85, "segregation_energy_eV": {"r2SCAN": -0.017}, "r2SCAN": {"neighbours_ang": "1 Te at 1.672, 1 Cd at 2.400", "bader_charge_e": -0.23, "gap_on_a_mesh_that_misses_the_band_edges_eV": 2.11}}, {"height_ang": 7.51, "segregation_energy_eV": {"r2SCAN": 0.0}, "r2SCAN": {"neighbours_ang": "1 Te at 1.674, 1 Cd at 2.330", "bader_charge_e": -0.24, "gap_on_a_mesh_that_misses_the_band_edges_eV": 2.06}}, {"height_ang": -8.73, "segregation_energy_eV": {"r2SCAN": 0.187}, "r2SCAN": {"neighbours_ang": "1 Te at 1.662, 1 Cd at 3.050, 2 Cd at 3.061, 1 Te at 3.252, 2 Te at 3.274", "bader_charge_e": -0.18, "gap_on_a_mesh_that_misses_the_band_edges_eV": 2.08}}, {"height_ang": -9.3, "role": "the reference", "stands_at_eV": 0.015, "r2SCAN": {"neighbours_ang": "1 Te at 1.673, 1 Cd at 2.336", "bader_charge_e": -0.24, "gap_on_a_mesh_that_misses_the_band_edges_eV": 2.06}}], "clean_fault_r2SCAN": {"energy_mJ_per_m2": 9.3, "expansion_along_the_normal_ang": 0.017, "volume_for_each_site_ang3": 35.28}, "perfect_crystal_r2SCAN": {"space_group": "F-43m (216)", "unstrained_cell_to_which_the_indices_refer": {"a_ang": 6.558, "b_ang": 6.558, "c_ang": 6.558, "alpha": 90.0, "beta": 90.0, "gamma": 90.0}, "bulk_modulus_at_fixed_shape_and_sites_GPa": 40, "unstrained_gap_eV": 1.17}, "structures_r2SCAN": {"about": "The atoms are those nearest the guest, in Å from it, with z along the fault's normal.", "cell_ang": [[13.911, -8.031, 0.0], [0.0, 16.063, 0.0], [0.0, 0.0, 18.946]], "at_a_height_of_2.05_ang": ["H 0.000 0.000 0.000", "Te 0.000 0.000 1.672", "Cd 0.000 0.000 -2.398", "Cd -2.481 -1.432 2.287", "Cd 0.000 2.865 2.287", "Cd 2.481 -1.432 2.287", "Te -2.393 -1.382 -2.553", "Te 0.000 2.764 -2.553", "Te 2.394 -1.382 -2.553", "Te -4.658 0.015 1.263", "Te 2.343 4.027 1.263", "Te 4.659 0.016 1.263", "Te -2.316 -4.042 1.263", "Te 2.316 -4.042 1.263", "Te -2.343 4.027 1.263", "Cd 2.370 4.033 -1.578", "Cd -2.308 -4.068 -1.578", "Cd 2.308 -4.068 -1.578", "Cd -4.677 0.036 -1.578", "Cd -2.369 4.033 -1.578", "Cd 4.677 0.036 -1.578"], "at_the_reference": ["H 0.000 0.000 0.000", "Te 0.000 0.000 1.673", "Cd 0.000 -0.001 -2.336", "Cd -2.486 -1.436 2.275", "Cd 2.486 -1.436 2.275", "Cd 0.000 2.871 2.275", "Te 2.386 1.377 -2.567", "Te -2.386 1.377 -2.567", "Te 0.000 -2.756 -2.568", "Te 2.339 4.026 1.237", "Te 4.656 0.012 1.238", "Te -4.656 0.012 1.237", "Te -2.340 4.026 1.237", "Te -2.318 -4.040 1.237", "Te 2.317 -4.040 1.237", "Cd 2.298 4.069 -1.599", "Cd 4.673 -0.045 -1.599", "Cd 2.375 -4.025 -1.599", "Cd -4.673 -0.045 -1.599", "Cd -2.298 4.069 -1.599", "Cd -2.375 -4.026 -1.599"]}, "run_times": ["r²SCAN relaxation of the perfect crystal, in the DFT code (2 atoms): 9 s on 8 vCPUs (AMD EPYC).", "r²SCAN relaxation of a fault, with single points of it and of the perfect crystal, in the DFT code, 2 runs (10 to 28 atoms): 30 to 155 s each on 16 vCPUs (AMD EPYC).", "a search of a guest's sites and forms on the learned potential PET-MAD (120 atoms): 164 s on 16 vCPUs (AMD EPYC).", "r²SCAN runs of the wide cell without a guest, in the DFT code, 2 runs (120 atoms): 31 to 125 s each on 16 vCPUs (AMD EPYC).", "r²SCAN relaxation and single point of a guest at one site, in the DFT code, 16 runs (121 atoms): 292 to 919 s each on 16 vCPUs (AMD EPYC, Intel Xeon).", "HSE06 single points on r²SCAN's structures, in the DFT code (121 atoms): 3,378 s on 32 vCPUs (Intel Xeon).", "PBEsol search for the perfect crystal's volume, in the DFT code (2 atoms): 4 s on 8 vCPUs (AMD EPYC).", "PBEsol single points on r²SCAN's structures, in the DFT code, 2 runs (121 atoms): 232 to 413 s each on 16 vCPUs (Intel Xeon)."]}